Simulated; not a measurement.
{"series": "Pd clusters on monolayer MoSe₂", "what_changes": "the number of atoms", "about": "These values are gathered from the members' own records, and the series may have further members that aren't given here. A pair of members is compared in the methods that have both. The methods disagree on it if two put it in opposite orders, each by more than any stated margin, and it's otherwise too close to tell if one is within that margin. Signs are counted likewise. A percentage is null where the mean size is within the margin. Agreement between methods doesn't show that they're right.", "quantities": [{"quantity": "binding of the last atom, against a lone adatom, in eV", "methods_and_checks": ["Slab DFT in our DFT code, on the lowest flat and heaped clusters that a search with learned potentials and DFT found. Each semilocal method relaxed those, and any hybrid's or VASP's values are single points. A positive binding is a gain. One that breaks or much stretches a bond of the slab counts as reacted, and is used only where no other was found, or where most clusters react. A cluster is heaped if an atom sits on top of others, or stands over 1.2 Å above one and clearly further from the slab, so an upright one counts. Any other is called flat, and can be tilted, puckered or even three-dimensional. Either may be a saddle. This method missed our own marks against measurements. In r²SCAN+rVV10, dimers' binding on metals had a median error of 47% (0.09 eV; always guessing the measured median gives 34%), too strong in 6 of 14, with the right sign in 10 of 11 changes over 0.1 eV. Lone atoms' binding, nearly all on metals, had a median error of 26% (0.53 eV; always guessing the measured median gives 15%), too strong in 21 of 26, with the right sign in 48 of 62 changes over 0.1 eV. Whether the flat cluster of six is the lower gave the observed wetting in 50 of 59 pairs, and wrongly said 'wets' in 9 and 'does not wet' in 0, while guessing that metals alone are wetted gets 50. No nitride, silica or passivated face was among these. The search can miss a form's lowest cluster, and the slab, its mesh or a sheet's cell can be too small. A search of twice the effort from another seed, on 25 random pairs whose surface mostly stays intact, ended over 0.1 eV lower for 8 of 129 structures and as much higher for 1 (by at most 1.2 eV, or 11% of that one's binding against free atoms). It found 6 forms that the first hadn't, and missed 3. With a denser mesh (and a metal one layer thicker) or a wider sheet, the binding per atom of 12 clusters of four against free atoms moved by at most 0.09 eV (2%). Heaped less flat moved by at most 0.11 eV (10% of its mean size), but for one case whose new search missed the lowest heap, by 2.0 eV."], "members": [{"member": "2 atoms", "note": "Its own record lists doubts.", "r²SCAN+rVV10": 0.1, "PBEsol": 0.09, "rev-vdW-DF2": 0.1, "HSE06+D3(BJ)": 0.05}, {"member": "3 atoms", "note": "Its own record lists doubts.", "r²SCAN+rVV10": 0.42, "PBEsol": 0.39, "rev-vdW-DF2": 0.43}, {"member": "4 atoms", "note": "Its own record lists doubts.", "r²SCAN+rVV10": 0.5, "PBEsol": 0.49, "rev-vdW-DF2": 0.53}, {"member": "5 atoms", "note": "Its own record lists doubts.", "r²SCAN+rVV10": 0.57, "PBEsol": 0.48, "rev-vdW-DF2": 0.53}, {"member": "6 atoms", "note": "Its own record lists doubts.", "r²SCAN+rVV10": 0.52, "PBEsol": 0.43, "rev-vdW-DF2": 0.5}], "agreement": {"margin": 0.05, "all methods": {"on_each_member's_sign": {"agree": 4, "disagree": 0, "too_close_to_tell": 1}, "on_each_pair's_order": {"agree": 6, "disagree": 0, "too_close_to_tell": 4}}, "PBEsol against r²SCAN+rVV10": {"on_each_member's_sign": {"agree": 5, "disagree": 0}, "on_each_pair's_order": {"agree": 6, "disagree": 0, "too_close_to_tell": 4}, "mean_difference": -0.046, "mean_absolute_difference_as_percent_of_the_mean_size": 10.9, "mean_absolute_difference_in_changes_between_members_as_percent_of_their_mean_size": 23.1}, "rev-vdW-DF2 against r²SCAN+rVV10": {"on_each_member's_sign": {"agree": 5, "disagree": 0}, "on_each_pair's_order": {"agree": 7, "disagree": 0, "too_close_to_tell": 3}, "mean_difference": -0.004, "mean_absolute_difference_as_percent_of_the_mean_size": 4.7, "mean_absolute_difference_in_changes_between_members_as_percent_of_their_mean_size": 16.3}}}, {"quantity": "energy per atom over the bulk metal, in eV", "methods_and_checks": ["Slab DFT in our DFT code, on the lowest flat and heaped clusters that a search with learned potentials and DFT found. Each semilocal method relaxed those, and any hybrid's or VASP's values are single points. A positive binding is a gain. One that breaks or much stretches a bond of the slab counts as reacted, and is used only where no other was found, or where most clusters react. A cluster is heaped if an atom sits on top of others, or stands over 1.2 Å above one and clearly further from the slab, so an upright one counts. Any other is called flat, and can be tilted, puckered or even three-dimensional. Either may be a saddle. This method missed our own marks against measurements. In r²SCAN+rVV10, dimers' binding on metals had a median error of 47% (0.09 eV; always guessing the measured median gives 34%), too strong in 6 of 14, with the right sign in 10 of 11 changes over 0.1 eV. Lone atoms' binding, nearly all on metals, had a median error of 26% (0.53 eV; always guessing the measured median gives 15%), too strong in 21 of 26, with the right sign in 48 of 62 changes over 0.1 eV. Whether the flat cluster of six is the lower gave the observed wetting in 50 of 59 pairs, and wrongly said 'wets' in 9 and 'does not wet' in 0, while guessing that metals alone are wetted gets 50. No nitride, silica or passivated face was among these. The search can miss a form's lowest cluster, and the slab, its mesh or a sheet's cell can be too small. A search of twice the effort from another seed, on 25 random pairs whose surface mostly stays intact, ended over 0.1 eV lower for 8 of 129 structures and as much higher for 1 (by at most 1.2 eV, or 11% of that one's binding against free atoms). It found 6 forms that the first hadn't, and missed 3. With a denser mesh (and a metal one layer thicker) or a wider sheet, the binding per atom of 12 clusters of four against free atoms moved by at most 0.09 eV (2%). Heaped less flat moved by at most 0.11 eV (10% of its mean size), but for one case whose new search missed the lowest heap, by 2.0 eV."], "members": [{"member": "2 atoms", "note": "Its own record lists doubts.", "r²SCAN+rVV10": 1.91, "PBEsol": 1.81, "rev-vdW-DF2": 1.81}, {"member": "3 atoms", "note": "Its own record lists doubts.", "r²SCAN+rVV10": 1.79, "PBEsol": 1.69, "rev-vdW-DF2": 1.68}, {"member": "4 atoms", "note": "Its own record lists doubts.", "r²SCAN+rVV10": 1.71, "PBEsol": 1.61, "rev-vdW-DF2": 1.59}, {"member": "5 atoms", "note": "Its own record lists doubts.", "r²SCAN+rVV10": 1.64, "PBEsol": 1.56, "rev-vdW-DF2": 1.54}, {"member": "6 atoms", "note": "Its own record lists doubts.", "r²SCAN+rVV10": 1.61, "PBEsol": 1.54, "rev-vdW-DF2": 1.51}], "agreement": {"margin": 0.04, "all methods": {"on_each_member's_sign": {"agree": 5, "disagree": 0}, "on_each_pair's_order": {"agree": 9, "disagree": 0, "too_close_to_tell": 1}}, "PBEsol against r²SCAN+rVV10": {"on_each_member's_sign": {"agree": 5, "disagree": 0}, "on_each_pair's_order": {"agree": 9, "disagree": 0, "too_close_to_tell": 1}, "mean_difference": -0.09, "mean_absolute_difference_as_percent_of_the_mean_size": 5.2, "mean_absolute_difference_in_changes_between_members_as_percent_of_their_mean_size": 10.7}, "rev-vdW-DF2 against r²SCAN+rVV10": {"on_each_member's_sign": {"agree": 5, "disagree": 0}, "on_each_pair's_order": {"agree": 9, "disagree": 0, "too_close_to_tell": 1}, "mean_difference": -0.106, "mean_absolute_difference_as_percent_of_the_mean_size": 6.1, "mean_absolute_difference_in_changes_between_members_as_percent_of_their_mean_size": 6.7}}}, {"quantity": "heaped less flat, for the whole cluster (positive if flat is lower), in eV", "methods_and_checks": ["Slab DFT in our DFT code, on the lowest flat and heaped clusters that a search with learned potentials and DFT found. Each semilocal method relaxed those, and any hybrid's or VASP's values are single points. A positive binding is a gain. One that breaks or much stretches a bond of the slab counts as reacted, and is used only where no other was found, or where most clusters react. A cluster is heaped if an atom sits on top of others, or stands over 1.2 Å above one and clearly further from the slab, so an upright one counts. Any other is called flat, and can be tilted, puckered or even three-dimensional. Either may be a saddle. This method missed our own marks against measurements. In r²SCAN+rVV10, dimers' binding on metals had a median error of 47% (0.09 eV; always guessing the measured median gives 34%), too strong in 6 of 14, with the right sign in 10 of 11 changes over 0.1 eV. Lone atoms' binding, nearly all on metals, had a median error of 26% (0.53 eV; always guessing the measured median gives 15%), too strong in 21 of 26, with the right sign in 48 of 62 changes over 0.1 eV. Whether the flat cluster of six is the lower gave the observed wetting in 50 of 59 pairs, and wrongly said 'wets' in 9 and 'does not wet' in 0, while guessing that metals alone are wetted gets 50. No nitride, silica or passivated face was among these. The search can miss a form's lowest cluster, and the slab, its mesh or a sheet's cell can be too small. A search of twice the effort from another seed, on 25 random pairs whose surface mostly stays intact, ended over 0.1 eV lower for 8 of 129 structures and as much higher for 1 (by at most 1.2 eV, or 11% of that one's binding against free atoms). It found 6 forms that the first hadn't, and missed 3. With a denser mesh (and a metal one layer thicker) or a wider sheet, the binding per atom of 12 clusters of four against free atoms moved by at most 0.09 eV (2%). Heaped less flat moved by at most 0.11 eV (10% of its mean size), but for one case whose new search missed the lowest heap, by 2.0 eV."], "members": [{"member": "3 atoms", "note": "Its own record lists doubts.", "r²SCAN+rVV10": 1.41, "PBEsol": 1.68, "rev-vdW-DF2": 1.24}, {"member": "4 atoms", "note": "Its own record lists doubts.", "r²SCAN+rVV10": -0.09, "PBEsol": -0.1, "rev-vdW-DF2": -0.15, "HSE06+D3(BJ)": 0.17}, {"member": "5 atoms", "note": "Its own record lists doubts.", "r²SCAN+rVV10": -0.26, "PBEsol": -0.26, "rev-vdW-DF2": -0.25}, {"member": "6 atoms", "note": "Its own record lists doubts.", "r²SCAN+rVV10": -0.04, "PBEsol": 0.01, "rev-vdW-DF2": -0.04, "HSE06+D3(BJ)": 0.08}], "agreement": {"margin": 0.05, "all methods": {"on_each_member's_sign": {"agree": 2, "disagree": 1, "too_close_to_tell": 1}, "on_each_pair's_order": {"agree": 5, "disagree": 1}}, "PBEsol against r²SCAN+rVV10": {"on_each_member's_sign": {"agree": 3, "disagree": 0, "too_close_to_tell": 1}, "on_each_pair's_order": {"agree": 5, "disagree": 0, "too_close_to_tell": 1}, "mean_difference": 0.0775, "mean_absolute_difference_as_percent_of_the_mean_size": 18.3, "mean_absolute_difference_in_changes_between_members_as_percent_of_their_mean_size": 17.6}, "rev-vdW-DF2 against r²SCAN+rVV10": {"on_each_member's_sign": {"agree": 3, "disagree": 0, "too_close_to_tell": 1}, "on_each_pair's_order": {"agree": 5, "disagree": 0, "too_close_to_tell": 1}, "mean_difference": -0.055, "mean_absolute_difference_as_percent_of_the_mean_size": 13.3, "mean_absolute_difference_in_changes_between_members_as_percent_of_their_mean_size": 11.9}, "HSE06+D3(BJ) against r²SCAN+rVV10": {"on_each_member's_sign": {"agree": 0, "disagree": 1, "too_close_to_tell": 1}, "on_each_pair's_order": {"agree": 0, "disagree": 0, "too_close_to_tell": 1}, "mean_difference": 0.19, "mean_absolute_difference_as_percent_of_the_mean_size": 292.3, "mean_absolute_difference_in_changes_between_members_as_percent_of_their_mean_size": null}}}]}